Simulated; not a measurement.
{"material": "P-3m1 Sb₂Te(0001) on P-3m1 CaMg₂As₂(0001)", "family": "metals on semiconductors and insulators", "design": {"substrate": "CaMg2As2", "film": "Sb2Te", "fit": 1}, "method": "One abrupt interface between two stoichiometric slabs in vacuum, at 0 K, with the film strained to the substrate. Indices are on the axes of each space group's standard setting. Each crystal was relaxed beforehand in r²SCAN+rVV10 in VASP. The learned potential PET-MAD ranked its faces and endings, and with D3 chose the arrangement, and but for magnetic metals and some other magnets set the film's thinning and inner displacements and each slab's far face, which DFT holds as they are. r²SCAN+rVV10 in our DFT code (PAW, 480 eV, dipole correction) relaxed up to 6 Å on each side of the interface, and the same atoms of each slab alone, for up to three pairs of endings. The values are those of the pair with the highest work of separation less the cost of its two cuts, which is the potential's less what the bare slabs gain in DFT. Band edges are those of the unstrained bulk crystals in HSE06, plus any spin–orbit shift from r²SCAN in VASP, lined up by the atoms' potentials in each slab's middle, and followed to the interface along any field there.", "check_against_measurements": {"summary": "The barriers were compared with published measurements on 249 pairs, whatever face was measured and with a pair's two barriers related by its measured gap, and were 0.45 eV off for electrons and 0.53 for holes (root mean square), with the largest misses on wide gaps. Their differences between two substrates under one metal beat predicting none, though for electrons only narrowly without the gaps of over 5 eV, but those between two metals on one substrate didn't: they were 0.44 eV off against 0.38, though 70% of those measured at 0.2 eV or more had the right sign. The works were compared with those of 62 pairs, mostly from liquid drops on ceramics or glass and then raised by 28% (the median by which the solid metals' calculated surface energies exceed their liquids' measured surface tensions), and were 0.76 J/m² too high on average, most of all on nitrides, SiC and diamond, and their differences were worse than predicting none (1.04 against 0.54 J/m²). The dipole is unchecked. Where two metals' barriers were calculated to differ by 0.65 eV or more, the measured difference was typically a third of that, so a ranking of metals is the calculation's, and may not hold in real contacts. The 25 electron barriers that were calculated at 0.6 eV or less, with 1.5 eV or more for holes, were 0.5 eV too low on average. About a fifth of the library was added after this comparison: most of its magnets, ordered alloys and semimetals, every crystal of over 24 atoms, and those with Pr, Nd or a noble gas. Eleven electron barriers with those metals, seven of them Cr's, were then 0.77 eV off, or 0.43 without Cr on BN, which was 2.2 eV too low. Three more were stopped unfinished.", "properties": {"electron barrier": {"bar": "missed, with an error in a change of substrate of 0.63 eV, against a bar of 0.40 and 1.31 for predicting no change", "least_change_taken_as_resolved": "0.65 eV"}, "hole barrier": {"bar": "missed, with an error in a change of substrate of 0.80 eV, against a bar of 0.40 and 1.71 for predicting no change", "least_change_taken_as_resolved": "0.8 eV"}}, "failed": {"a barrier's change between two metals on one substrate": "an error of 0.44 eV, against a bar of 0.40 and 0.38 for predicting no change", "work of separation": "an error in a change of 1.04 J/m², against a bar of 0.45 and 0.54 for predicting no change"}}, "known_limit": "Against measurements of liquid metals on crystals with a gap, this method's works of separation did worse than predicting no change. They are those of ideal, clean faces, and can be many times the measured ones, above all on diamond, SiC and nitrides.", "warnings": ["Nothing tests how far the two crystals would react in time, or whether this interface could be grown. Other faces, endings or oxygen contents can give very different values."], "caution": "Some of these results are doubtful; see the notes after them.", "substrate": {"formula": "CaMg2As2", "space_group": "P-3m1", "lattice_lengths_A": [4.335, 4.335, 7.099], "face": "(0001)", "cells_in_the_ending": 1, "outer_planes_before_relaxing": "Mg, As at 0.8 Å, Ca at 2.6 Å", "on_the_relaxed_bare_face": "each element's outermost atom lies at a depth of 0.0 Å for Mg, 0.6 Å for As and 2.5 Å for Ca", "hse06_gap_eV": 1.84, "r2scan_rvv10_gap_without_spin_orbit_coupling_eV": 1.64, "spin_orbit_coupling_included": true, "bare_ionisation_energy_eV": 3.97, "bare_electron_affinity_eV": 2.13}, "film": {"formula": "Sb2Te", "space_group": "P-3m1", "lattice_lengths_A": [4.316, 4.316, 17.768], "face": "(0001)", "cells_in_the_ending": 1, "outer_planes_before_relaxing": "Sb, Sb at 1.5 Å", "on_the_relaxed_bare_face": "each element's outermost atom lies at a depth of 0.0 Å for Sb and 7.9 Å for Te", "note": "The lattice lengths are the unstrained crystal's, and the bare levels the strained film's.", "bare_work_function_eV": 4.39}, "fit": "1 cell of Sb₂Te(0001) on 1 of CaMg₂As₂(0001), with [2-1-10] along [11-20], in 16.3 Å² and 24 atoms; the film is strained by +0.5% and +0.5% in the plane and −0.5% along its normal", "values": {"electron_barrier_eV": 1.79, "hole_barrier_eV": 0.05, "work_of_separation_J_per_m2": 0.56, "shortest_distance_across_A": 2.94, "interface_dipole_eV": 0.48}, "standard_errors": {"electron_barrier_eV": 0.2, "hole_barrier_eV": 0.2, "interface_dipole_eV": 0.2}, "definitions": {"electron_barrier_eV": "The substrate's conduction edge less the Fermi level.", "hole_barrier_eV": "The Fermi level less the substrate's valence edge.", "work_of_separation_J_per_m2": "The energy to part the interface into two relaxed slabs, with the film still strained.", "shortest_distance_across_A": "The shortest distance between an atom of the substrate and one of the film.", "interface_dipole_eV": "How far joining raises the film's levels against the substrate's, from where a common vacuum level puts them.", "standard_errors": "Rough allowances for tied endings, a field in a slab, charge in r²SCAN's bands or a semimetal's gap on the k-mesh. They aren't statistical, and leave out the method's own error."}, "search": ["the learned potential PET-MAD, with D3's dispersion, relaxed 32 placings of 2 pairs of endings, and has a work of separation of 0.73 J/m² for this one", "CaMg₂As₂ ends, before relaxing and in one cell of its face, in Mg, As at 0.8 Å, Ca at 2.6 Å", "Sb₂Te ends, before relaxing and in one cell of its face, in Sb, Sb at 1.5 Å"], "other_endings": ["in the same DFT with Sb₂Te ending in Te, Sb at 1.7 Å, which ranks 0.07 J/m² behind: electron barrier 1.82 eV, hole barrier 0.02 eV, dipole +0.52 eV and work of separation 0.49 J/m², with a bare work function of 4.47 eV for Sb₂Te and Te–Mg nearest across (its joined cell's furthest atom, of Mg, moved 0.12 Å; less sure, for charge in r²SCAN's own bands)"], "bonding": "shortest distance across 2.94 Å (Sb–Mg, the film's atom first); contacts within 1.17 times their covalent radii and 0.7 Å of both atoms' shortest: Sb–Mg 6.1 per nm² at 2.94 Å", "structure": {"cell_A": [[4.335, 0.0, 0.0], [-2.168, 3.755, 0.0], [0.0, 0.0, 50.4]], "symbols": "Mg As Ca As Mg Mg As Ca As Mg Mg As Ca As Mg Te Sb Te Sb Te Sb Sb Sb Sb", "substrate_atoms": 15, "positions_from_the_learned_potential_A": [[2.16, 1.26, 6.68], [-0.0, 2.51, 7.3], [0.0, 0.0, 9.13], [2.17, 1.25, 10.88], [0.0, 2.5, 11.7], [2.17, 1.25, 13.6], [0.0, 2.5, 14.42], [0.0, 0.0, 16.2], [2.17, 1.25, 17.98], [0.0, 2.5, 18.8], [2.17, 1.25, 20.7], [-0.0, 2.5, 21.49], [2.17, 3.75, 23.29], [2.17, 1.25, 25.03], [0.0, 2.5, 25.77], [2.17, 1.23, 43.72], [2.17, 3.74, 42.05], [-0.0, 2.48, 40.1], [2.16, 1.23, 38.19], [2.16, 3.73, 36.51], [-0.0, 2.48, 33.97], [2.17, 1.23, 32.46], [2.17, 3.74, 30.17], [0.0, 2.49, 28.7]], "relaxed_positions_A": [[2.16, 1.26, 6.68], [-0.0, 2.51, 7.3], [0.0, 0.0, 9.13], [2.17, 1.25, 10.88], [0.0, 2.5, 11.7], [2.17, 1.25, 13.6], [0.0, 2.5, 14.42], [0.0, 0.0, 16.2], [2.17, 1.25, 17.98], [0.0, 2.5, 18.8], [2.17, 1.25, 20.7], [-0.0, 2.5, 21.51], [2.17, 3.75, 23.28], [2.17, 1.25, 25.06], [0.0, 2.5, 25.76], [2.14, 1.25, 43.75], [2.14, 3.76, 42.08], [-0.03, 2.5, 40.13], [2.14, 1.25, 38.22], [2.14, 3.75, 36.54], [-0.03, 2.5, 34.0], [2.15, 1.24, 32.48], [2.17, 3.73, 30.18], [0.01, 2.48, 28.69]], "largest_force_eV_per_A": 0.035}, "notes_on_the_results": {"warnings": ["The Fermi level has reached r²SCAN's own valence band, whose carriers hold it back, so the barriers are less sure. The edges are read just behind the relaxed atoms.", "Sb₂Te has few states at its Fermi level, which its faces, strain or doping can therefore move, and it's calculated without spin–orbit coupling. On this k-mesh its slab shows a gap of 0.12 eV, within which that level is unsure, and the standard errors allow half of it."]}, "run_times": ["structure search with the learned potential PET-MAD and D3 (24 atoms): 95 s on 16 vCPUs (AMD EPYC).", "r²SCAN+rVV10 potentials and edges of a bulk crystal in our DFT code (5 atoms): 8 s on 16 vCPUs (AMD EPYC).", "HSE06 band edges of a bulk crystal in our DFT code (5 atoms): 8 s on 16 vCPUs (AMD EPYC).", "r²SCAN+rVV10 relaxation of a slab in our DFT code, 5 runs (9 to 24 atoms): 12 to 43 s each on 16 vCPUs (AMD EPYC).", "r²SCAN+rVV10 single point of a slab in our DFT code, 5 runs (9 to 24 atoms): 46 to 302 s each on 16 vCPUs (AMD EPYC, Intel Xeon)."]}